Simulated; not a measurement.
{"formula": "Fr2MnVS4", "space_group": "C2/c", "property": "Bader charges", "method": {"name": "r²SCAN+rVV10, with Bader's analysis of the density", "program": "our DFT code", "known_error": "In our tests on over 100 crystals, our DFT code's and VASP's mean charges of an element differed by 0.01 e in the median, and by about 0.3 e at most, in perchlorates, where our DFT code's match a calculation with all the electrons."}, "notes": ["A Bader charge is not an oxidation state: in a salt it's usually smaller, and in an alloy it also counts how the atoms share the space.", "Our own script averages the atoms' charges, and gives any maximum of the density on a bond between two like atoms of a non-metal or metalloid to those atoms.", "The values leave out spin–orbit coupling.", "The remaining notes are on the crystal's structure and ground state.", "Nearly all the compounds of Fr from which the hull is built are copies of like elements' compounds, so a missing competing phase is likelier than usual.", "Without a U, the gap in r²SCAN+rVV10 of a compound with moments on an open d shell can be several times too narrow.", "r²SCAN+rVV10 can choose the wrong magnetic order, or give one to a crystal that really has none."], "caution": "The crystal's structure or ground state is in some doubt; see the notes after the results.", "values": {"mean_charges_e": {"Fr": 0.84, "Mn": 1.11, "V": 1.51, "S": -1.07}, "mean_basin_volumes_Å3": {"Fr": 42.2, "Mn": 13.4, "V": 10.0, "S": 34.2}}, "structure": {"cell": {"a": 13.777, "b": 5.591, "c": 14.335, "beta": 117.6}, "sites": [["Fr", "8f", 0.1543, 0.2338, 0.076], ["Mn", "4e", 0, 0.005, 0.25], ["V", "4e", 0, 0.5044, 0.25], ["S", "8f", 0.0883, 0.2656, 0.6885], ["S", "8f", 0.1168, 0.2802, 0.3791]], "relaxed_in": "r²SCAN+rVV10", "starting_structure": "a guess, made by putting other elements into another crystal's structure, with its cell estimated from like compounds, by learned potentials and a fit to DFT's volumes"}, "ground_state": {"method": "r²SCAN+rVV10", "program": "our DFT code", "energy_above_hull_meV_per_atom": 14, "magnetic_order": "antiferromagnetic", "kind_of_order_is_decided_in_this_method": false}, "notes_on_the_results": {"notes": ["The remaining notes are on the crystal's structure and ground state.", "The crystal's relaxation began in space group Fddd with 16 atoms in the primitive cell, and didn't keep that symmetry.", "The pattern of the opposed spins is in doubt, since the order that was lowest in rougher runs seems to lack a change of structure by which the ground state gained."]}, "run_times": {"this_property": ["Our DFT code, r²SCAN+rVV10 single point with Bader charges (32 atoms, 60 k-points, spin-polarised): 4.2 min on 16 vCPUs (AMD EPYC)."]}}